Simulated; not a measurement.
{"property": "energy of slip along a plane", "host": "Ge", "host_structure": "hexagonal-diamond", "slip": "slip by 1/3[-1 2 -1 0] on (1 0 -1 0), between its closer planes", "series": ["The slip by 1/3[-1 2 -1 0] on (1 0 -1 0), between its closer planes in hexagonal-diamond crystals", "Slip in hexagonal-diamond Ge"], "definition": "It's the generalised stacking-fault energy: the excess over the perfect crystal, for each unit of area, as the crystal above a plane slips on that below. Its highest value is the unstable fault energy, and isn't a dislocation's Peierls barrier. On the straight path the atoms and the cell relax only along the normal. Its second half mirrors its first. On the free path they also relax sideways, at right angles to the vector. No atom relaxes along the vector, and the plane keeps its smallest cell, so a lower route may exist. Where the plane has unlike gaps between its layers of atoms, the curve is for one of them, which the structure shows.", "method": "r²SCAN, with plane waves and PAW, in a leaning periodic cell of 24 atoms with no vacuum, and one slip plane in its 21 Å. The learned potential PET-MAD mapped 165 shifts, up to 1.4 Å to either side of the straight path. Its lowest route gave the free path's starts. The plane waves faded out smoothly about a cutoff of 360 eV, with Gaussian smearing of 0.05 eV, and energies are taken to zero width. It was relaxed on 7×4×1 (generalised) k-points, and its energy is on 12×7×1. The DFT code's search for lower electronic states ran on each final structure, and included magnetic ones. HSE06, PBEsol and LDA repeated the highest points as single points on r²SCAN's structures, at 300, 300 and 300 eV. The structures were scaled by 1.000 for PBEsol and 0.990 for LDA, which brings the pure host to that functional's own volume. HSE06 took the coarser mesh, and its energies add r²SCAN's change from that to the finer one. There is no spin–orbit coupling, and no vibration or temperature. Neighbours are listed out to 2.99 Å, or to 1.22 times the nearest one's distance if that is more.", "known_errors": "The energy of slip hasn't been checked against measurements. Cells half as long again moved six curves' tops by 0.3% on average. A search on a wider grid, with about four times the points, found no lower unbroken path for any of 20 curves drawn at random.", "doubts": ["Some of these results are doubtful; see the notes after them."], "geometry_r2SCAN": {"vector_in_the_printed_cells_ang": [-3.997, 0.0, 0.0], "its_length_ang": 3.997, "gap_between_the_atomic_planes_ang": 1.154}, "straight_path": {"highest_energy_mJ_per_m2": {"r2SCAN": 1952, "HSE06": 2045, "PBEsol": 1847, "LDA": 1913}, "agreement": "The methods agree on the sign. They span 198, or 10% of their mean size.", "its_share_of_the_vector": 0.5, "steepest_slope_r2SCAN_GPa": 27.59, "curve_r2SCAN": {"share_of_the_vector": [0.071, 0.143, 0.214, 0.286, 0.357, 0.429, 0.5], "energy_mJ_per_m2": [413, 1167, 1615, 1790, 1885, 1937, 1952], "restoring_stress_GPa": [25.77, 22.78, 9.87, 4.35, 2.35, 1.08, -0.1], "expansion_along_the_normal_ang": [0.09, 0.33, 0.58, 0.74, 0.83, 0.87, 0.89], "gap_on_the_mesh_eV": [0.24, 0.0, 0.0, 0.0, 0.0, 0.0, 0.0], "shortest_distance_across_the_plane_ang": ["Ge–Ge 2.29", "Ge–Ge 2.26", "Ge–Ge 2.30", "Ge–Ge 2.31", "Ge–Ge 2.31", "Ge–Ge 2.31", "Ge–Ge 2.31"]}, "at_the_highest_point_r2SCAN": {"on_the_coarser_mesh_mJ_per_m2": 1998, "nearest_inequivalent_atoms": [{"element": "Ge", "height_ang": -4.48, "neighbours_ang": "2 Ge at 2.451, 1 Ge at 2.458, 1 Ge at 2.470", "bader_charge_e": 0.01}, {"element": "Ge", "height_ang": -3.33, "neighbours_ang": "1 Ge at 2.402, 2 Ge at 2.451, 1 Ge at 2.470", "bader_charge_e": 0.05}, {"element": "Ge", "height_ang": -1.08, "neighbours_ang": "1 Ge at 2.306, 1 Ge at 2.402, 1 Ge at 2.470", "bader_charge_e": -0.06}], "cell_ang": [[3.997, 0.0, 0.0], [0.0, 6.604, 0.0], [-1.998, 0.0, 21.655]], "atoms_ang": ["Ge 0.000 3.292 0.578", "Ge 0.000 0.822 0.578", "Ge 0.000 6.595 2.886", "Ge 0.000 4.124 2.886", "Ge 1.998 3.292 4.039", "Ge 1.998 0.822 4.039", "Ge 1.998 6.595 6.352", "Ge 1.998 4.124 6.352", "Ge 0.000 3.292 7.501", "Ge 0.000 0.822 7.501", "Ge 0.000 6.595 9.754", "Ge 0.000 4.124 9.754", "Ge 0.000 3.292 11.904", "Ge 0.000 0.822 11.904", "Ge 0.000 6.595 14.158", "Ge 0.000 4.124 14.158", "Ge 1.998 3.292 15.307", "Ge 1.998 0.822 15.307", "Ge 1.998 6.595 17.620", "Ge 1.998 4.124 17.620", "Ge 0.000 3.292 18.773", "Ge 0.000 0.822 18.773", "Ge 0.000 6.595 21.080", "Ge 0.000 4.124 21.080"]}}, "free_path": {"highest_energy_mJ_per_m2": {"r2SCAN": 1755, "HSE06": 1841, "PBEsol": 1691, "LDA": 1754}, "agreement": "The methods agree on the sign. They span 150, or 9% of their mean size.", "its_share_of_the_vector": 0.5, "curve_r2SCAN": {"share_of_the_vector": [0.071, 0.143, 0.214, 0.286, 0.357, 0.429, 0.5, 0.571, 0.643, 0.714, 0.786, 0.857, 0.929], "energy_mJ_per_m2": [409, 1128, 1537, 1670, 1726, 1749, 1755, 1749, 1726, 1670, 1537, 1128, 409], "restoring_stress_GPa": [25.21, 21.53, 8.12, 2.89, 1.3, 0.53, -0.07, -0.53, -1.3, -2.89, -8.12, -21.53, -25.21], "expansion_along_the_normal_ang": [0.08, 0.27, 0.51, 0.63, 0.7, 0.74, 0.74, 0.74, 0.7, 0.63, 0.51, 0.27, 0.08], "move_to_the_side_ang": [0.0, 0.0, 0.0, 0.0, 0.0, 0.0, 0.0, 0.0, 0.0, 0.0, 0.0, 0.0, 0.0], "gap_on_the_mesh_eV": [0.21, 0.0, 0.0, 0.0, 0.0, 0.0, 0.0, 0.0, 0.0, 0.0, 0.0, 0.0, 0.21], "shortest_distance_across_the_plane_ang": ["Ge–Ge 2.30", "Ge–Ge 2.27", "Ge–Ge 2.31", "Ge–Ge 2.32", "Ge–Ge 2.31", "Ge–Ge 2.31", "Ge–Ge 2.31", "Ge–Ge 2.31", "Ge–Ge 2.31", "Ge–Ge 2.32", "Ge–Ge 2.31", "Ge–Ge 2.27", "Ge–Ge 2.30"]}, "at_the_highest_point_r2SCAN": {"on_the_coarser_mesh_mJ_per_m2": 1795, "nearest_inequivalent_atoms": [{"element": "Ge", "height_ang": -4.4, "neighbours_ang": "3 Ge at 2.459, 1 Ge at 2.467", "bader_charge_e": 0.01}, {"element": "Ge", "height_ang": -3.25, "neighbours_ang": "1 Ge at 2.403, 1 Ge at 2.440, 2 Ge at 2.459", "bader_charge_e": 0.04}, {"element": "Ge", "height_ang": -1.04, "neighbours_ang": "1 Ge at 2.294, 1 Ge at 2.305, 1 Ge at 2.403", "bader_charge_e": -0.05}], "cell_ang": [[3.997, 0.0, 0.0], [0.0, 6.604, 0.0], [-1.998, -0.001, 21.508]], "atoms_ang": ["Ge 0.000 3.292 0.656", "Ge 0.000 0.823 0.656", "Ge 0.000 6.594 2.962", "Ge 0.000 4.125 2.962", "Ge 1.998 3.293 4.116", "Ge 1.998 0.821 4.117", "Ge 1.998 6.592 6.430", "Ge 1.998 4.125 6.430", "Ge 0.000 3.276 7.584", "Ge 0.000 0.836 7.584", "Ge 0.000 6.505 9.797", "Ge 0.000 4.211 9.797", "Ge 0.000 3.203 11.871", "Ge 0.000 0.909 11.870", "Ge 0.000 6.578 14.084", "Ge 0.000 4.139 14.084", "Ge 1.998 3.290 15.238", "Ge 1.998 0.823 15.238", "Ge 1.998 6.595 17.552", "Ge 1.998 4.123 17.552", "Ge 0.000 3.291 18.706", "Ge 0.000 0.822 18.706", "Ge 0.000 6.593 21.012", "Ge 0.000 4.124 21.012"]}}, "perfect_crystal_r2SCAN": {"space_group": "P6_3/mmc (194)", "unstrained_cell_to_which_the_indices_refer": {"a_ang": 3.997, "b_ang": 3.997, "c_ang": 6.604, "alpha": 90.0, "beta": 90.0, "gamma": 120.0}, "bulk_modulus_at_fixed_shape_and_sites_GPa": 72, "unstrained_gap_eV": 0.1, "atoms": [{"element": "Ge", "neighbours_ang": "3 Ge at 2.453, 1 Ge at 2.470", "bader_charge_e": 0.0}]}, "notes_on_the_results": {"doubts": ["In HSE06 the DFT code warned of gap_may_close. That is a numerical caution on a cell with little or no gap, and not a finding."]}, "run_times": ["r²SCAN relaxation of the perfect crystal, in the DFT code (4 atoms): 14 s on 8 vCPUs (AMD EPYC).", "a search of paths of slip on the learned potential PET-MAD (16 atoms): 33 s on 16 vCPUs (Intel Xeon).", "r²SCAN single points of the perfect crystal, in the DFT code (24 atoms): 60 s on 8 vCPUs (Intel Xeon).", "r²SCAN relaxations and single points along a slip, in the DFT code, 3 runs (24 atoms): 163 to 1,888 s each on 16 vCPUs (Intel Xeon, Intel Xeon 6975P-C).", "HSE06 single points on r²SCAN's structures, in the DFT code (24 atoms): 906 s on 16 vCPUs (AMD EPYC 9755).", "PBEsol search for the perfect crystal's volume, in the DFT code (4 atoms): 8 s on 8 vCPUs (Intel Xeon).", "PBEsol single points on r²SCAN's structures, in the DFT code (24 atoms): 320 s on 16 vCPUs (AMD EPYC 9755).", "LDA search for the perfect crystal's volume, in the DFT code (4 atoms): 8 s on 8 vCPUs (Intel Xeon).", "LDA single points on r²SCAN's structures, in the DFT code (24 atoms): 253 s on 16 vCPUs (AMD EPYC 9755)."]}